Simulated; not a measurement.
{"series": "Selective deposition: each precursor on a layer of iPrOH [isopropanol] on amorphous Al₂O₃ with 7.2 OH per nm²", "what_changes": "the precursor", "about": "These values are gathered from the members' own records, and the series may have further members that aren't given here. A pair of members is compared in the methods that have both. The methods disagree on it if two put it in opposite orders, each by more than any stated margin, and it's otherwise too close to tell if one is within that margin. Signs are counted likewise. A percentage is null where the mean size is within the margin. Agreement between methods doesn't show that they're right.", "quantities": [{"quantity": "the whole precursor's adsorption energy on the full layer, in eV", "methods_and_checks": ["Plane-wave PAW DFT on slabs in the DFT code. Learned potentials proposed the structures, r²SCAN+rVV10 converged them, and any other method is a single point on those. Energies have no zero-point terms. Each member has the fastest of its searched reactions, by transition-state theory at 250 °C and 10 Pa, so the sort can change along the series. A product can fall back until its by-product leaves, or until a further step uses it up, which is assumed to take a second. An H atom that splits off an arriving molecule on a metal is assumed not to return. The layer is one packing in a small periodic cell, on an ideal slab, and a missing molecule repeats in every cell. A real layer has a range of gaps, and boundaries and dirt, and can spread aside to make room. A co-reactant can also change it, as by hydrolysing a silane's remaining ligands. So these numbers don't say whether a real film grows. No barrier in a layer has been checked against a measurement. Forty cases on layers were searched again, from another seed and with twice the effort. In r²SCAN+rVV10, 76 bound states moved by 0.06 eV on average (5% of the binding), and three were lower by 0.2 to 0.9 eV. 126 reactions' tops moved by 0.15 eV (13% of their mean distance from the gas's level): 12 were lower by 0.2 to 1.3 eV, and 14 higher by 0.2 to 1.0. So the fastest rate at 250 °C moved over a hundredfold on 17 of 75 faces. Both searches share their potentials and their rules for sites, and can miss the same path. These are calculated steps on ideal slabs, and no forecast of whether or where a film grows, even where the methods agree. A rule that we built on such steps called 22 of 50 published cases of selective deposition rightly (44%), where always saying “no selectivity” gets 25."], "members": [{"member": "Mo(CO)₆ [hexacarbonylmolybdenum]", "r²SCAN+rVV10": -0.5, "rev-vdW-DF2": -0.33, "optB88-vdW": -0.61, "HSE06-D3(BJ)": -0.48, "ωB97M-V": -0.58}, {"member": "MoCl₅ [molybdenum pentachloride]", "r²SCAN+rVV10": -0.42, "rev-vdW-DF2": -0.37, "optB88-vdW": -0.56, "HSE06-D3(BJ)": -0.5}, {"member": "MoO₂Cl₂ [dichlorodioxomolybdenum]", "r²SCAN+rVV10": -0.57, "rev-vdW-DF2": -0.31, "optB88-vdW": -0.58, "HSE06-D3(BJ)": -0.57, "ωB97M-V": -0.66}], "agreement": {"margin": 0.1, "all methods": {"on_each_member's_sign": {"agree": 3, "disagree": 0}, "on_each_pair's_order": {"agree": 0, "disagree": 0, "too_close_to_tell": 3}}, "rev-vdW-DF2 against r²SCAN+rVV10": {"on_each_member's_sign": {"agree": 3, "disagree": 0}, "on_each_pair's_order": {"agree": 0, "disagree": 0, "too_close_to_tell": 3}, "mean_difference": 0.16, "mean_absolute_difference_as_percent_of_the_mean_size": 32.2, "mean_absolute_difference_in_changes_between_members_as_percent_of_their_mean_size": null}, "optB88-vdW against r²SCAN+rVV10": {"on_each_member's_sign": {"agree": 3, "disagree": 0}, "on_each_pair's_order": {"agree": 0, "disagree": 0, "too_close_to_tell": 3}, "mean_difference": -0.0867, "mean_absolute_difference_as_percent_of_the_mean_size": 17.4, "mean_absolute_difference_in_changes_between_members_as_percent_of_their_mean_size": null}, "HSE06-D3(BJ) against r²SCAN+rVV10": {"on_each_member's_sign": {"agree": 3, "disagree": 0}, "on_each_pair's_order": {"agree": 0, "disagree": 0, "too_close_to_tell": 3}, "mean_difference": -0.02, "mean_absolute_difference_as_percent_of_the_mean_size": 6.7, "mean_absolute_difference_in_changes_between_members_as_percent_of_their_mean_size": null}, "ωB97M-V against r²SCAN+rVV10": {"on_each_member's_sign": {"agree": 2, "disagree": 0}, "on_each_pair's_order": {"agree": 0, "disagree": 0, "too_close_to_tell": 1}, "mean_difference": -0.085, "mean_absolute_difference_as_percent_of_the_mean_size": 15.9, "mean_absolute_difference_in_changes_between_members_as_percent_of_their_mean_size": null}}}, {"quantity": "the energy of the fastest reaction's top on the full layer, from the reactants, in eV", "methods_and_checks": ["Plane-wave PAW DFT on slabs in the DFT code. Learned potentials proposed the structures, r²SCAN+rVV10 converged them, and any other method is a single point on those. Energies have no zero-point terms. Each member has the fastest of its searched reactions, by transition-state theory at 250 °C and 10 Pa, so the sort can change along the series. A product can fall back until its by-product leaves, or until a further step uses it up, which is assumed to take a second. An H atom that splits off an arriving molecule on a metal is assumed not to return. The layer is one packing in a small periodic cell, on an ideal slab, and a missing molecule repeats in every cell. A real layer has a range of gaps, and boundaries and dirt, and can spread aside to make room. A co-reactant can also change it, as by hydrolysing a silane's remaining ligands. So these numbers don't say whether a real film grows. No barrier in a layer has been checked against a measurement. Forty cases on layers were searched again, from another seed and with twice the effort. In r²SCAN+rVV10, 76 bound states moved by 0.06 eV on average (5% of the binding), and three were lower by 0.2 to 0.9 eV. 126 reactions' tops moved by 0.15 eV (13% of their mean distance from the gas's level): 12 were lower by 0.2 to 1.3 eV, and 14 higher by 0.2 to 1.0. So the fastest rate at 250 °C moved over a hundredfold on 17 of 75 faces. Both searches share their potentials and their rules for sites, and can miss the same path. These are calculated steps on ideal slabs, and no forecast of whether or where a film grows, even where the methods agree. A rule that we built on such steps called 22 of 50 published cases of selective deposition rightly (44%), where always saying “no selectivity” gets 25."], "members": [{"member": "Mo(CO)₆ [hexacarbonylmolybdenum]", "note": "[C₃H₇O]* + Mo(CO)₆ → [C₃H₇O]Mo(CO)₅* + CO, where the inhibitor's group is in square brackets.", "r²SCAN+rVV10": 1.15, "rev-vdW-DF2": 1.42, "optB88-vdW": 1.03, "HSE06-D3(BJ)": 1.27, "ωB97M-V": 0.97}, {"member": "MoCl₅ [molybdenum pentachloride]", "note": "[C₃H₇O]* + MoCl₅ → Cl* + [C₃H₇O]MoCl₄, where the inhibitor's group is in square brackets. Its top is a constrained structure, and no saddle. The path was still rising at its top, so the true one may be higher, unless that rise was only the springs' strain.", "r²SCAN+rVV10": 0.08, "rev-vdW-DF2": 0.31, "optB88-vdW": 0.01, "HSE06-D3(BJ)": 0.13}, {"member": "MoO₂Cl₂ [dichlorodioxomolybdenum]", "note": "O–H* + MoO₂Cl₂ → O–MoO₂Cl* + HCl. Somewhere on its path other bonds changed too, or an inhibitor was pushed up.", "r²SCAN+rVV10": -0.03, "rev-vdW-DF2": 0.26, "optB88-vdW": 0.0, "HSE06-D3(BJ)": 0.07, "ωB97M-V": 0.03}], "agreement": {"margin": 0.1, "all methods": {"on_each_member's_sign": {"agree": 1, "disagree": 0, "too_close_to_tell": 2}, "on_each_pair's_order": {"agree": 2, "disagree": 0, "too_close_to_tell": 1}}, "rev-vdW-DF2 against r²SCAN+rVV10": {"on_each_member's_sign": {"agree": 1, "disagree": 0, "too_close_to_tell": 2}, "on_each_pair's_order": {"agree": 2, "disagree": 0, "too_close_to_tell": 1}, "mean_difference": 0.263, "mean_absolute_difference_as_percent_of_the_mean_size": 62.7, "mean_absolute_difference_in_changes_between_members_as_percent_of_their_mean_size": 5.1}, "optB88-vdW against r²SCAN+rVV10": {"on_each_member's_sign": {"agree": 1, "disagree": 0, "too_close_to_tell": 2}, "on_each_pair's_order": {"agree": 2, "disagree": 0, "too_close_to_tell": 1}, "mean_difference": -0.0533, "mean_absolute_difference_as_percent_of_the_mean_size": 17.5, "mean_absolute_difference_in_changes_between_members_as_percent_of_their_mean_size": 12.7}, "HSE06-D3(BJ) against r²SCAN+rVV10": {"on_each_member's_sign": {"agree": 1, "disagree": 0, "too_close_to_tell": 2}, "on_each_pair's_order": {"agree": 2, "disagree": 0, "too_close_to_tell": 1}, "mean_difference": 0.09, "mean_absolute_difference_as_percent_of_the_mean_size": 21.4, "mean_absolute_difference_in_changes_between_members_as_percent_of_their_mean_size": 5.9}, "ωB97M-V against r²SCAN+rVV10": {"on_each_member's_sign": {"agree": 1, "disagree": 0, "too_close_to_tell": 1}, "on_each_pair's_order": {"agree": 1, "disagree": 0}, "mean_difference": -0.06, "mean_absolute_difference_as_percent_of_the_mean_size": 20.3, "mean_absolute_difference_in_changes_between_members_as_percent_of_their_mean_size": 20.3}}}, {"quantity": "the whole precursor's adsorption energy on the layer with one molecule missing, in eV", "methods_and_checks": ["Plane-wave PAW DFT on slabs in the DFT code. Learned potentials proposed the structures, r²SCAN+rVV10 converged them, and any other method is a single point on those. Energies have no zero-point terms. Each member has the fastest of its searched reactions, by transition-state theory at 250 °C and 10 Pa, so the sort can change along the series. A product can fall back until its by-product leaves, or until a further step uses it up, which is assumed to take a second. An H atom that splits off an arriving molecule on a metal is assumed not to return. The layer is one packing in a small periodic cell, on an ideal slab, and a missing molecule repeats in every cell. A real layer has a range of gaps, and boundaries and dirt, and can spread aside to make room. A co-reactant can also change it, as by hydrolysing a silane's remaining ligands. So these numbers don't say whether a real film grows. No barrier in a layer has been checked against a measurement. Forty cases on layers were searched again, from another seed and with twice the effort. In r²SCAN+rVV10, 76 bound states moved by 0.06 eV on average (5% of the binding), and three were lower by 0.2 to 0.9 eV. 126 reactions' tops moved by 0.15 eV (13% of their mean distance from the gas's level): 12 were lower by 0.2 to 1.3 eV, and 14 higher by 0.2 to 1.0. So the fastest rate at 250 °C moved over a hundredfold on 17 of 75 faces. Both searches share their potentials and their rules for sites, and can miss the same path. These are calculated steps on ideal slabs, and no forecast of whether or where a film grows, even where the methods agree. A rule that we built on such steps called 22 of 50 published cases of selective deposition rightly (44%), where always saying “no selectivity” gets 25."], "members": [{"member": "Mo(CO)₆ [hexacarbonylmolybdenum]", "r²SCAN+rVV10": -0.7, "rev-vdW-DF2": -0.49, "optB88-vdW": -0.84, "HSE06-D3(BJ)": -0.69, "ωB97M-V": -0.77}, {"member": "MoCl₅ [molybdenum pentachloride]", "r²SCAN+rVV10": -1.01, "rev-vdW-DF2": -0.79, "optB88-vdW": -1.11, "HSE06-D3(BJ)": -1.01}, {"member": "MoO₂Cl₂ [dichlorodioxomolybdenum]", "r²SCAN+rVV10": -1.26, "rev-vdW-DF2": -1.02, "optB88-vdW": -1.25, "HSE06-D3(BJ)": -1.32}], "agreement": {"margin": 0.1, "all methods": {"on_each_member's_sign": {"agree": 3, "disagree": 0}, "on_each_pair's_order": {"agree": 3, "disagree": 0}}, "rev-vdW-DF2 against r²SCAN+rVV10": {"on_each_member's_sign": {"agree": 3, "disagree": 0}, "on_each_pair's_order": {"agree": 3, "disagree": 0}, "mean_difference": 0.223, "mean_absolute_difference_as_percent_of_the_mean_size": 22.6, "mean_absolute_difference_in_changes_between_members_as_percent_of_their_mean_size": 5.4}, "optB88-vdW against r²SCAN+rVV10": {"on_each_member's_sign": {"agree": 3, "disagree": 0}, "on_each_pair's_order": {"agree": 3, "disagree": 0}, "mean_difference": -0.0767, "mean_absolute_difference_as_percent_of_the_mean_size": 8.4, "mean_absolute_difference_in_changes_between_members_as_percent_of_their_mean_size": 26.8}, "HSE06-D3(BJ) against r²SCAN+rVV10": {"on_each_member's_sign": {"agree": 3, "disagree": 0}, "on_each_pair's_order": {"agree": 3, "disagree": 0}, "mean_difference": -0.0167, "mean_absolute_difference_as_percent_of_the_mean_size": 2.4, "mean_absolute_difference_in_changes_between_members_as_percent_of_their_mean_size": 12.5}}}, {"quantity": "the energy of the fastest reaction's top on the layer with one molecule missing, from the reactants, in eV", "methods_and_checks": ["Plane-wave PAW DFT on slabs in the DFT code. Learned potentials proposed the structures, r²SCAN+rVV10 converged them, and any other method is a single point on those. Energies have no zero-point terms. Each member has the fastest of its searched reactions, by transition-state theory at 250 °C and 10 Pa, so the sort can change along the series. A product can fall back until its by-product leaves, or until a further step uses it up, which is assumed to take a second. An H atom that splits off an arriving molecule on a metal is assumed not to return. The layer is one packing in a small periodic cell, on an ideal slab, and a missing molecule repeats in every cell. A real layer has a range of gaps, and boundaries and dirt, and can spread aside to make room. A co-reactant can also change it, as by hydrolysing a silane's remaining ligands. So these numbers don't say whether a real film grows. No barrier in a layer has been checked against a measurement. Forty cases on layers were searched again, from another seed and with twice the effort. In r²SCAN+rVV10, 76 bound states moved by 0.06 eV on average (5% of the binding), and three were lower by 0.2 to 0.9 eV. 126 reactions' tops moved by 0.15 eV (13% of their mean distance from the gas's level): 12 were lower by 0.2 to 1.3 eV, and 14 higher by 0.2 to 1.0. So the fastest rate at 250 °C moved over a hundredfold on 17 of 75 faces. Both searches share their potentials and their rules for sites, and can miss the same path. These are calculated steps on ideal slabs, and no forecast of whether or where a film grows, even where the methods agree. A rule that we built on such steps called 22 of 50 published cases of selective deposition rightly (44%), where always saying “no selectivity” gets 25."], "members": [{"member": "Mo(CO)₆ [hexacarbonylmolybdenum]", "note": "[C₃H₇O]* + Mo(CO)₆ → [C₃H₇O]Mo(CO)₅* + CO, where the inhibitor's group is in square brackets.", "r²SCAN+rVV10": 0.7, "rev-vdW-DF2": 0.9, "optB88-vdW": 0.53, "HSE06-D3(BJ)": 0.71, "ωB97M-V": 0.54}, {"member": "MoCl₅ [molybdenum pentachloride]", "note": "[C₃H₇O]* + MoCl₅ → Cl* + [C₃H₇O]MoCl₄, where the inhibitor's group is in square brackets. Somewhere on its path other bonds changed too, or an inhibitor was pushed up.", "r²SCAN+rVV10": -0.87, "rev-vdW-DF2": -0.68, "optB88-vdW": -0.95, "HSE06-D3(BJ)": -0.97}, {"member": "MoO₂Cl₂ [dichlorodioxomolybdenum]", "note": "[C₃H₇O]* + MoO₂Cl₂ → Cl* + [C₃H₇O]MoO₂Cl, where the inhibitor's group is in square brackets.", "r²SCAN+rVV10": -0.41, "rev-vdW-DF2": -0.26, "optB88-vdW": -0.42, "HSE06-D3(BJ)": -0.42}], "agreement": {"margin": 0.1, "all methods": {"on_each_member's_sign": {"agree": 3, "disagree": 0}, "on_each_pair's_order": {"agree": 3, "disagree": 0}}, "rev-vdW-DF2 against r²SCAN+rVV10": {"on_each_member's_sign": {"agree": 3, "disagree": 0}, "on_each_pair's_order": {"agree": 3, "disagree": 0}, "mean_difference": 0.18, "mean_absolute_difference_as_percent_of_the_mean_size": 27.3, "mean_absolute_difference_in_changes_between_members_as_percent_of_their_mean_size": 3.2}, "optB88-vdW against r²SCAN+rVV10": {"on_each_member's_sign": {"agree": 3, "disagree": 0}, "on_each_pair's_order": {"agree": 3, "disagree": 0}, "mean_difference": -0.0867, "mean_absolute_difference_as_percent_of_the_mean_size": 13.1, "mean_absolute_difference_in_changes_between_members_as_percent_of_their_mean_size": 10.2}, "HSE06-D3(BJ) against r²SCAN+rVV10": {"on_each_member's_sign": {"agree": 3, "disagree": 0}, "on_each_pair's_order": {"agree": 3, "disagree": 0}, "mean_difference": -0.0333, "mean_absolute_difference_as_percent_of_the_mean_size": 6.1, "mean_absolute_difference_in_changes_between_members_as_percent_of_their_mean_size": 7.0}}}]}